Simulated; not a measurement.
{"series": "Local modes of B_Si–C_Si in 4H-SiC, by charge", "what_changes": "the charge", "about": "These values are gathered from the members' own records, and the series may have further members that aren't given here. A pair of members is compared in the methods that have both. The methods disagree on it if two put it in opposite orders, each by more than any stated margin, and it's otherwise too close to tell if one is within that margin. Signs are counted likewise. A percentage is null where the mean size is within the margin. Agreement between methods doesn't show that they're right.", "quantities": [{"quantity": "the harmonic wavenumber of the highest local vibrational mode of the defect's light atoms and their neighbours, in cm⁻¹", "methods_and_checks": ["Plane-wave PAW DFT in VASP, by finite displacements, in cells of 64 to 224 sites. Each method relaxes the defect itself, on one fixed lattice. A mode counts as local only outside the host's phonon bands, so a defect with none may still vibrate faster than one whose mode lies in a gap between them. Another method's value is for the mode that is highest in r²SCAN, though it may not be that method's own highest. It's r²SCAN's value times their ratio, which may be from a smaller cell or fewer k-points. A small v is a vacancy. For modes of heavier atoms, r²SCAN passed a check against 45 measured lines in semiconductors, with none in an oxide. It found no mode for one. Its harmonic values of the rest were 2.0% off on average and 9% at worst, and its changes between defects in one host were 8% off, with the right sign in 269 of the 270 that were over 3%. HSE06 was about 2% off, and PBEsol and RPBE 3 to 4% too low."], "members": [{"member": "0", "note": "In r²SCAN it lies in the gap between the host's phonon bands, from 627 to 740 cm⁻¹. It's mostly a motion of the atoms about the light ones.", "r²SCAN": 711.0, "HSE06": 730.0, "PBEsol": 718.0, "RPBE": 715.0}, {"member": "+1", "note": "In r²SCAN it lies 9% above the host's phonon bands. The light atom with the largest share is C (52%), which is nearest to C at 1.50 Å and C at 1.62 Å. Its form may be metastable in r²SCAN. Its structure changed much as it was relaxed.", "r²SCAN": 1047.0, "HSE06": 1159.0, "PBEsol": 1008.0, "RPBE": 1005.0}], "agreement": {"margin": 10.0, "all methods": {"on_each_member's_sign": {"agree": 2, "disagree": 0}, "on_each_pair's_order": {"agree": 1, "disagree": 0}}, "HSE06 against r²SCAN": {"on_each_member's_sign": {"agree": 2, "disagree": 0}, "on_each_pair's_order": {"agree": 1, "disagree": 0}, "mean_difference": 65.5, "mean_absolute_difference_as_percent_of_the_mean_size": 7.5, "mean_absolute_difference_in_changes_between_members_as_percent_of_their_mean_size": 27.7}, "PBEsol against r²SCAN": {"on_each_member's_sign": {"agree": 2, "disagree": 0}, "on_each_pair's_order": {"agree": 1, "disagree": 0}, "mean_difference": -16.0, "mean_absolute_difference_as_percent_of_the_mean_size": 2.6, "mean_absolute_difference_in_changes_between_members_as_percent_of_their_mean_size": 13.7}, "RPBE against r²SCAN": {"on_each_member's_sign": {"agree": 2, "disagree": 0}, "on_each_pair's_order": {"agree": 1, "disagree": 0}, "mean_difference": -19.0, "mean_absolute_difference_as_percent_of_the_mean_size": 2.6, "mean_absolute_difference_in_changes_between_members_as_percent_of_their_mean_size": 13.7}}}]}